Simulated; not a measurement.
{"property": "binding of a point defect to a dislocation", "host": "W", "host_structure": "bcc", "dislocation": "1/2⟨111⟩ screw dislocation", "burgers_vector": "1/2⟨111⟩, 2.73 Å long", "line": "⟨111⟩", "defect": "Al in place of W", "series": ["Substitutes for W, and its vacancy, at the 1/2⟨111⟩ screw dislocation in W, by defect", "Al in place of W at the dislocations of W, by dislocation", "Substitutional Al at the 1/2⟨111⟩ screw dislocation in bcc elements, by host"], "definition": "The defect's energy in the perfect crystal less that at its best place found at the core, each over the same cell without it, so that a positive value means attraction. The defect is defined by the atoms added and removed, and may take any shape.", "cell": "A periodic cell of 693 atoms, 8.2 Å long along the line, has two straight dislocations of opposite sign. Each lies 24 Å from the nearest other, and the cell was strained to cancel its mean normal stresses across the line, which leaves shear stresses of up to 0.2 GPa. One dislocation takes the defect.", "method": "Plane-wave PAW DFT in our DFT code, at 0 K, with no vibrations or spin–orbit coupling. Every run has a cutoff of 330 eV (the middle of its fade, and below the program's default for many elements), with our DFT code's larger frozen core for W, and Gaussian smearing of 0.25 eV. PBEsol relaxed the structures, at its own lattice. The values in r²SCAN and RPBE are single points on those, scaled to each one's own volume. Each supercell's energy follows our DFT code's search for lower electronic states, magnetic ones included. The reference is a perfect supercell of 216 atoms with the same length along the line. Forces are under 0.02 eV/Å, with the atoms over 11 Å across the line from the defect held, on a 1×1×2 k-mesh that is shifted by a quarter step. Half-shifted meshes of 2×2×8 and 3×3×8 in the two cells, run from the same moments with no new search, change PBEsol's binding by +0.00 eV, which is added to each method's value. They also decide between places within 0.08 eV.", "search": "At the core the learned potential PET-MAD made 22 relaxations, from unlike sites and from random leaps. DFT relaxed 4 structures: the lowest of those and some sites picked for their strain or bonding. The perfect crystal was searched likewise, with 1 in DFT.", "known_errors": "This kind of calculation narrowly missed its check against measurements. r²SCAN gave 9 of 13 bindings within a factor of 1.5 (median error 18%), while H in Al, N in Fe, O in Ta and Ag in Al were 36 to 70% too weak. Differences between like cases had 13 of 16 signs right, but a median error of 53%, where 50% was allowed. That covers only the hosts Al, Fe, Ni, Cu, Ag, Ta and W. In a test with embedded-atom potentials, this cell bound a vacancy 0% more strongly in W and 6% more strongly in Fe than a cell over twice as wide. In 5 DFT repeats, a line at least half as long again changed the binding by 0.015 eV (3%) on average. In 11 random cases, a search twice as wide and from another seed changed none by over 0.03 eV (3%). On nine bindings in Al, Cu, Mo and W, eight of them in smaller cells, r²SCAN in VASP differed by 0.012 eV (2%) on average, and by at most 0.035 eV (9%). On 27 in Al, Nb and Ta it differed by 0.029 eV (4%) on average, and most for Fe, whose moments differed too: by 0.12 eV (14%) in Ta, and by 0.23 eV in Nb, where our DFT code found no binding. In 58 tests of r²SCAN, PBEsol and RPBE on small cells, these settings gave forces within 0.5% of those at 600 eV with the default cores.", "binding_energy_eV": {"PBEsol": 0.48, "r²SCAN": 0.53, "RPBE": 0.49}, "agreement": "All find attraction. They span 0.05 eV, or 10% of their mean size.", "by_place": {"about": "PBEsol's binding at each unlike place that it relaxed, on the relaxations' mesh, plus the finer meshes' change of the best place's binding. So the other rows can be 0.1 eV off.", "columns": ["x from the core's middle (Å)", "y", "the clean site's volume (% over the crystal's)", "nearest atoms", "binding (eV)"], "rows": [[0.0, 1.5, 3.4, "12 W at 2.66–3.23 Å", 0.48], [2.7, 1.5, 1.4, "12 W at 2.66–3.14 Å", 0.36], [-14.2, -9.7, 0.1, "14 W at 2.75–3.14 Å", 0.04], [-12.9, -12.0, 0.1, "14 W at 2.75–3.13 Å", 0.04, "between the dislocations"]]}, "structures_in_PBEsol": {"about": "Of the main states. Atoms are given in Å from the guest, with z along the line, and at the core y normal to {110}. The crystal's nearest neighbours are 2.73 Å apart. A Löwdin charge depends on its basis, and suits only a comparison of the two places.", "clean_core": {"atoms_unlike_the_crystal's_by_common_neighbour_analysis_in_2.73_ang_of_line": {"other": 3}}, "at_the_core": {"ang_from_the_core's_middle": 1.5, "clean_site's_Voronoi_volume_percent_over_the_crystal's": 3.4, "nearest_atoms": "12 W at 2.66–3.23 Å", "ang_off_its_site": 0.03, "host_atoms_that_moved_over_0.3_bonds": 0, "Lowdin_charge_e": -0.59, "moment_added_to_the_cell_muB": 0.0, "atoms": ["Al 0.00 0.00 0.00", "W 2.63 -0.04 0.40", "W -2.63 -0.04 -0.40", "W 1.30 -2.28 0.90", "W -1.30 -2.28 -0.90", "W 0.04 -0.03 -2.78", "W -1.32 2.19 1.09", "W 1.32 2.19 -1.09", "W -0.04 -0.03 2.78", "W -1.28 2.17 -1.63", "W 1.28 2.17 1.64", "W 1.33 -2.30 -1.83", "W -1.33 -2.31 1.83", "W 2.65 -0.04 -2.33", "W -2.65 -0.04 2.33", "W -2.62 -0.05 -3.14", "W 2.62 -0.05 3.14"]}, "in_the_perfect_crystal": {"nearest_atoms": "14 W at 2.75–3.12 Å", "ang_off_its_site": 0.0, "host_atoms_that_moved_over_0.3_bonds": 0, "Lowdin_charge_e": -0.57, "moment_added_to_the_cell_muB": 0.0, "atoms": ["Al 0.00 0.00 0.00", "W -2.60 0.00 -0.92", "W 2.60 0.00 0.92", "W 1.30 -2.25 -0.92", "W -1.30 -2.25 0.92", "W 1.30 2.25 -0.92", "W -1.30 2.25 0.92", "W 0.00 0.00 -2.76", "W 0.00 0.00 2.76", "W -1.27 2.21 -1.80", "W 1.27 -2.21 1.80", "W -1.27 -2.21 -1.80", "W 1.27 2.21 1.80", "W 2.55 0.00 -1.80", "W -2.55 0.00 1.81"]}}, "run_times": ["PBEsol relaxation of the host alone in the dipole's cell, with a search for lower electronic states, in our DFT code (693 atoms): 180 s on one H200.", "a search of a defect's sites and shapes, with the learned potential PET-MAD, 2 runs (216 to 693 atoms): 50 to 113 s each on 16 vCPUs (AMD EPYC, Intel Xeon).", "PBEsol relaxation of the defect in the dipole's cell, with a search for lower electronic states, in our DFT code (693 atoms): 167 s on one H100.", "PBEsol relaxation of the defect in the dipole's cell, with a search for lower electronic states, in our DFT code, 3 runs (693 atoms): 166 to 188 s each on one H200.", "PBEsol single point of the host alone in the dipole's cell, on a finer mesh, in our DFT code (693 atoms): 131 s on one H100.", "PBEsol single point of the defect in the dipole's cell, on a finer mesh, in our DFT code (693 atoms): 127 s on one H100.", "r²SCAN single point of the defect in the dipole's cell, with a search for lower electronic states, in our DFT code (693 atoms): 255 s on one H200.", "r²SCAN single point of the host alone in the dipole's cell, with a search for lower electronic states, in our DFT code (693 atoms): 254 s on one H200.", "RPBE single point of the defect in the dipole's cell, with a search for lower electronic states, in our DFT code (693 atoms): 149 s on one H200.", "RPBE single point of the host alone in the dipole's cell, with a search for lower electronic states, in our DFT code (693 atoms): 140 s on one H200.", "PBEsol relaxation of the host alone in the perfect supercell, with a search for lower electronic states, in our DFT code (216 atoms): 1,036 s on 8 vCPUs (AMD EPYC).", "PBEsol relaxation of the defect in the perfect supercell, with a search for lower electronic states, in our DFT code (216 atoms): 1,416 s on 8 vCPUs (AMD EPYC).", "PBEsol single point of the host alone in the perfect supercell, on a finer mesh, in our DFT code (216 atoms): 25 s on one H200.", "PBEsol single point of the defect in the perfect supercell, on a finer mesh, in our DFT code (216 atoms): 23 s on one H100.", "r²SCAN single point of the defect in the perfect supercell, with a search for lower electronic states, in our DFT code (216 atoms): 2,288 s on 8 vCPUs (Intel Xeon).", "r²SCAN single point of the host alone in the perfect supercell, with a search for lower electronic states, in our DFT code (216 atoms): 1,299 s on 8 vCPUs (AMD EPYC).", "RPBE single point of the defect in the perfect supercell, with a search for lower electronic states, in our DFT code (216 atoms): 1,645 s on 8 vCPUs (Intel Xeon).", "RPBE single point of the host alone in the perfect supercell, with a search for lower electronic states, in our DFT code (216 atoms): 767 s on 8 vCPUs (AMD EPYC)."]}